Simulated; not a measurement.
{"material": "C2/m BiSe₂(100) on P4mm BaTiO₃(100)", "family": "junctions of semiconductors and insulators", "design": {"substrate": "BaTiO3", "film": "BiSe2", "fit": 1}, "method": "One abrupt interface between two stoichiometric slabs in vacuum, at 0 K, with the film strained to the substrate. Indices are on the axes of each space group's standard setting. Each crystal was relaxed beforehand in r²SCAN+rVV10 in VASP. The learned potential PET-MAD ranked its faces and endings, and with D3 chose the arrangement, and but for magnetic metals and some other magnets set the film's thinning and inner displacements and each slab's far face, which DFT holds as they are. r²SCAN+rVV10 in our DFT code (PAW, 480 eV, dipole correction) relaxed up to 6 Å on each side of the interface, and the same atoms of each slab alone, for up to three pairs of endings. The values are those of the pair with the highest work of separation less the cost of its two cuts, which is the potential's less what the bare slabs gain in DFT. Band edges are those of the unstrained bulk crystals in HSE06, plus any spin–orbit shift, lined up by the atoms' potentials in each slab's middle, and followed to the interface along any field there. The spin–orbit shifts of BiSe₂ are HSE06's own, on that build. They're how far the whole zone's edges move, against the mean potential, when the coupling is turned on. The spin–orbit shifts of BaTiO₃ are from r²SCAN in VASP.", "check_against_measurements": {"summary": "The valence offsets were compared with published measurements on 103 pairs, whatever face was measured, and the conduction offsets on 40, many of them derived from measured gaps. They were 0.91 and 0.93 eV off (root mean square). Half of the valence offsets were within 0.38 eV, but 19 missed by over 1 eV, and the worst by 3.9 eV. Sorted afterwards, those with a face that is said to be made neutral by a partly filled plane, or with a warning of a field, did no better than predicting no change, and those with a gap of over 6 eV were about 1.2 eV off. The work and the dipole are unchecked. About a fifth of the library was added after this comparison: most of its magnets, ordered alloys and semimetals, every crystal of over 24 atoms, and those with Pr, Nd or a noble gas.", "properties": {"valence offset": {"bar": "missed, with a mean error in a change of 0.92 eV, against a bar of 0.35 and 1.76 for predicting no change", "least_change_taken_as_resolved": "0.95 eV"}, "conduction offset": {"bar": "missed, with a mean error in a change of 0.70 eV, against a bar of 0.35 and 1.42 for predicting no change", "least_change_taken_as_resolved": "0.95 eV"}}}, "known_limit": "Our DFT code often warns that a k-mesh, which is shifted off Γ, lacks the crystal's symmetry. For 107 bulk crystals with that warning, the HSE06 gaps were within 0.1 eV of VASP's. Its effect on the slabs is untested.", "warnings": ["Nothing tests how far the two crystals would react in time, or whether this interface could be grown. Other faces, endings or oxygen contents can give very different values."], "caution": "Some of these results are doubtful; see the notes after them.", "substrate": {"formula": "BaTiO3", "space_group": "P4mm", "lattice_lengths_A": [3.976, 3.976, 4.038], "face": "(100)", "cells_in_the_ending": 1, "outer_planes_before_relaxing": "TiO₂, BaO at 2.0 Å", "on_the_relaxed_bare_face": "each element's outermost atom lies at a depth of 0.0 Å for O, 0.1 Å for Ti and 1.9 Å for Ba", "hse06_gap_eV": 3.28, "r2scan_rvv10_gap_without_spin_orbit_coupling_eV": 2.21, "spin_orbit_coupling_included": true, "bare_ionisation_energy_eV": 7.45, "bare_electron_affinity_eV": 4.17}, "film": {"formula": "BiSe2", "space_group": "C2/m", "lattice_lengths_A": [16.756, 4.162, 12.138], "face": "(100)", "cells_in_the_ending": 1, "outer_planes_before_relaxing": "BiSe, Se at 0.7 Å, Bi at 1.3 Å, Se at 1.7 Å", "on_the_relaxed_bare_face": "each element's outermost atom lies at a depth of 0.0 Å for Se and 0.1 Å for Bi", "note": "The lattice lengths are the unstrained crystal's, and the bare levels the strained film's.", "hse06_gap_eV": 0.7, "r2scan_rvv10_gap_without_spin_orbit_coupling_eV": 1.05, "spin_orbit_coupling_included": true, "bare_ionisation_energy_eV": 5.41, "bare_electron_affinity_eV": 4.71}, "fit": "1 cell of BiSe₂(100) on 3 of BaTiO₃(100), with [010] along [001], in 48.2 Å² and 123 atoms; the film is strained by −1.7% and −3.0% in the plane and +1.7% along its normal", "values": {"valence_offset_eV": 2.44, "conduction_offset_eV": -0.14, "work_of_separation_J_per_m2": 0.68, "shortest_distance_across_A": 2.3, "interface_dipole_eV": 0.4, "alignment": "between types I and II, as the two conduction edges are nearly level"}, "standard_errors": {}, "definitions": {"valence_offset_eV": "The film's valence edge less the substrate's.", "conduction_offset_eV": "The film's conduction edge less the substrate's.", "work_of_separation_J_per_m2": "The energy to part the interface into two relaxed slabs, with the film still strained.", "shortest_distance_across_A": "The shortest distance between an atom of the substrate and one of the film.", "interface_dipole_eV": "How far joining raises the film's levels against the substrate's, from where a common vacuum level puts them."}, "search": ["the learned potential PET-MAD, with D3's dispersion, relaxed 32 placings of 2 pairs of endings, and has a work of separation of 0.72 J/m² for this one", "BaTiO₃ ends, before relaxing and in one cell of its face, in TiO₂, BaO at 2.0 Å", "BiSe₂ ends, before relaxing and in one cell of its face, in BiSe, Se at 0.7 Å, Bi at 1.3 Å, Se at 1.7 Å"], "other_endings": ["in the same DFT with BaTiO₃ ending in BaO, TiO₂ at 2.0 Å, which ranks 0.10 J/m² behind: valence offset +1.36 eV, conduction offset −1.22 eV, dipole +2.94 eV and work of separation 0.58 J/m², with a bare ionisation energy of 3.83 eV for BaTiO₃ and Bi–O nearest across (its joined cell's furthest atom, of Bi, moved 0.70 Å; less sure, for a rearranged bare slab)"], "bonding": "shortest distance across 2.30 Å (Bi–O, the film's atom first); contacts within 1.17 times their covalent radii and 0.7 Å of both atoms' shortest: Bi–O 2.1 per nm² at 2.30 Å, Se–Ti 4.2 per nm² at 2.58–2.72 Å", "structure": {"cell_A": [[0.0, 4.038, 0.0], [-11.928, 0.0, 0.0], [0.0, 0.0, 60.48]], "symbols": "Ba O Ti O O Ba O Ti O O Ba O Ti O O Ba O Ti O O Ba O Ti O O Ba O Ti O O Ba O Ti O O Ba O Ti O O Ba O Ti O O Ba O Ti O O Ba O Ti O O Ba O Ti O O Ba O Ti O O Ba O Ti O O Ba O Ti O O Se Bi Se Bi Se Se Se Se Bi Se Bi Se Se Bi Se Bi Se Se Se Se Bi Se Bi Se Se Bi Se Bi Se Se Se Se Bi Se Bi Se Se Bi Se Bi Se Se Se Se Bi Se Bi Se", "substrate_atoms": 75, "positions_from_the_learned_potential_A": [[-7.94, 0.02, 7.1], [-5.97, 1.97, 7.06], [-5.95, 2.07, 8.95], [-5.97, 3.97, 8.96], [-7.96, 1.98, 8.97], [-7.95, 0.01, 11.01], [-5.97, 1.97, 11.0], [-5.96, 2.09, 12.97], [-5.96, 3.95, 12.97], [-7.95, 1.97, 12.97], [-7.95, 0.01, 14.96], [-5.96, 1.97, 14.96], [-5.96, 2.09, 16.94], [-5.96, 3.95, 16.94], [-7.95, 1.97, 16.94], [-7.95, 0.01, 18.93], [-5.96, 1.97, 18.93], [-6.0, 2.1, 20.91], [-5.94, 3.93, 20.93], [-7.91, 1.97, 20.92], [-7.94, 0.02, 22.9], [-5.92, 1.94, 22.93], [-6.08, 2.11, 24.87], [-5.99, 3.88, 24.87], [-8.01, 1.94, 24.82], [-3.97, 0.02, 7.1], [-2.0, 1.97, 7.06], [-1.97, 2.07, 8.95], [-1.99, 3.97, 8.96], [-3.98, 1.98, 8.97], [-3.97, 0.01, 11.01], [-1.99, 1.97, 11.0], [-1.99, 2.09, 12.97], [-1.99, 3.95, 12.97], [-3.98, 1.97, 12.97], [-3.98, 0.01, 14.96], [-1.99, 1.97, 14.96], [-1.99, 2.09, 16.94], [-1.99, 3.95, 16.94], [-3.98, 1.97, 16.94], [-3.98, 0.01, 18.93], [-1.99, 1.97, 18.93], [-2.06, 2.09, 20.92], [-1.98, 3.93, 20.93], [-3.94, 1.96, 20.93], [-3.97, 0.01, 23.01], [-2.03, 1.95, 22.94], [-1.76, 2.12, 24.88], [-2.0, 3.9, 24.9], [-4.14, 1.85, 25.29], [-11.92, 0.02, 7.1], [-9.95, 1.97, 7.06], [-9.92, 2.07, 8.95], [-9.94, 3.97, 8.96], [-0.01, 1.98, 8.97], [-11.92, 0.01, 11.01], [-9.94, 1.97, 11.0], [-9.94, 2.09, 12.97], [-9.94, 3.95, 12.97], [0.0, 1.97, 12.97], [0.0, 0.01, 14.96], [-9.94, 1.97, 14.96], [-9.94, 2.09, 16.94], [-9.94, 3.95, 16.94], [0.0, 1.97, 16.94], [0.0, 0.01, 18.93], [-9.94, 1.97, 18.93], [-9.99, 2.1, 20.86], [-9.92, 3.95, 20.9], [-11.89, 1.97, 20.92], [-11.92, 0.03, 22.89], [-9.92, 1.99, 22.87], [-9.88, 2.14, 24.73], [-9.95, 3.91, 24.86], [-11.89, 1.97, 24.78], [-2.69, 0.65, 53.42], [-11.03, 0.61, 53.25], [-9.21, 2.64, 53.01], [-3.33, 2.68, 51.6], [-5.53, 0.62, 51.52], [-11.27, 3.86, 50.71], [-1.36, 0.63, 49.77], [-6.47, 0.57, 49.34], [-8.51, 2.59, 48.83], [-3.76, 2.53, 48.18], [-1.09, 2.61, 47.62], [-10.2, 0.58, 47.41], [-7.22, 2.57, 46.42], [-4.4, 0.54, 46.22], [-1.75, 0.59, 45.62], [-8.84, 0.57, 45.02], [-10.91, 2.56, 44.67], [-4.16, 2.59, 44.02], [-6.33, 2.58, 43.04], [-11.51, 2.61, 42.39], [-1.66, 0.57, 42.04], [-8.74, 0.54, 41.43], [-6.09, 0.59, 40.84], [-3.27, 2.59, 40.64], [-0.29, 0.55, 39.65], [-9.41, 2.56, 39.45], [-6.75, 2.6, 38.85], [-1.91, 2.58, 38.25], [-3.99, 0.54, 37.9], [-9.17, 0.57, 37.24], [-11.33, 0.56, 36.27], [-4.58, 0.59, 35.62], [-6.66, 2.59, 35.27], [-1.82, 2.56, 34.66], [-11.09, 2.61, 34.07], [-8.27, 0.58, 33.87], [-5.3, 2.57, 32.88], [-2.48, 0.54, 32.67], [-11.73, 0.56, 32.11], [-6.93, 0.66, 31.45], [-9.02, 2.58, 30.93], [-2.57, 2.63, 30.6], [-5.05, 2.14, 29.04], [-10.1, 2.08, 28.88], [-0.42, 3.81, 29.19], [-6.73, 1.38, 27.45], [-4.2, 0.37, 27.04], [-1.6, 1.83, 27.47]], "relaxed_positions_A": [[-7.94, 0.02, 7.1], [-5.97, 1.97, 7.06], [-5.95, 2.07, 8.95], [-5.97, 3.97, 8.96], [-7.96, 1.98, 8.97], [-7.95, 0.01, 11.01], [-5.97, 1.97, 11.0], [-5.96, 2.09, 12.97], [-5.96, 3.95, 12.97], [-7.95, 1.97, 12.97], [-7.95, 0.01, 14.96], [-5.96, 1.97, 14.96], [-5.96, 2.09, 16.94], [-5.96, 3.95, 16.94], [-7.95, 1.97, 16.94], [-7.95, 0.01, 18.93], [-5.96, 1.97, 18.93], [-6.0, 2.1, 20.93], [-5.94, 3.94, 20.93], [-7.91, 1.97, 20.92], [-7.94, 0.02, 22.91], [-5.93, 1.94, 22.93], [-6.08, 2.11, 24.88], [-5.99, 3.88, 24.86], [-8.01, 1.94, 24.8], [-3.97, 0.02, 7.1], [-2.0, 1.97, 7.06], [-1.97, 2.07, 8.95], [-1.99, 3.97, 8.96], [-3.98, 1.98, 8.97], [-3.97, 0.01, 11.01], [-1.99, 1.97, 11.0], [-1.99, 2.09, 12.97], [-1.99, 3.95, 12.97], [-3.98, 1.97, 12.97], [-3.98, 0.01, 14.96], [-1.99, 1.97, 14.96], [-1.99, 2.09, 16.94], [-1.99, 3.95, 16.94], [-3.98, 1.97, 16.94], [-3.98, 0.01, 18.93], [-1.99, 1.97, 18.93], [-2.06, 2.1, 20.94], [-1.99, 3.94, 20.93], [-3.95, 1.96, 20.93], [-3.97, 0.01, 23.02], [-2.04, 1.95, 22.93], [-1.77, 2.12, 24.9], [-2.01, 3.91, 24.89], [-4.13, 1.86, 25.28], [-11.92, 0.02, 7.1], [-9.95, 1.97, 7.06], [-9.92, 2.07, 8.95], [-9.94, 3.97, 8.96], [-0.01, 1.98, 8.97], [-11.92, 0.01, 11.01], [-9.94, 1.97, 11.0], [-9.94, 2.09, 12.97], [-9.94, 3.95, 12.97], [0.0, 1.97, 12.97], [0.0, 0.01, 14.96], [-9.94, 1.97, 14.96], [-9.94, 2.09, 16.94], [-9.94, 3.95, 16.94], [0.0, 1.97, 16.94], [0.0, 0.01, 18.93], [-9.94, 1.97, 18.93], [-9.99, 2.11, 20.87], [-9.93, 3.95, 20.9], [-11.89, 1.97, 20.92], [-11.93, 0.03, 22.91], [-9.92, 1.99, 22.87], [-9.88, 2.14, 24.73], [-9.95, 3.92, 24.86], [-11.9, 1.98, 24.76], [-2.71, 0.63, 53.46], [-11.04, 0.6, 53.29], [-9.23, 2.62, 53.05], [-3.35, 2.67, 51.64], [-5.55, 0.6, 51.55], [-11.29, 3.84, 50.74], [-1.38, 0.61, 49.8], [-6.49, 0.56, 49.37], [-8.53, 2.57, 48.86], [-3.77, 2.51, 48.21], [-1.11, 2.59, 47.65], [-10.22, 0.56, 47.44], [-7.24, 2.55, 46.45], [-4.42, 0.52, 46.25], [-1.77, 0.57, 45.66], [-8.85, 0.55, 45.05], [-10.93, 2.54, 44.71], [-4.18, 2.57, 44.05], [-6.35, 2.57, 43.08], [-11.52, 2.59, 42.43], [-1.67, 0.55, 42.07], [-8.76, 0.53, 41.47], [-6.11, 0.57, 40.88], [-3.29, 2.58, 40.67], [-0.31, 0.53, 39.68], [-9.42, 2.54, 39.48], [-6.77, 2.59, 38.88], [-1.93, 2.57, 38.28], [-4.0, 0.52, 37.94], [-9.18, 0.56, 37.28], [-11.35, 0.55, 36.3], [-4.6, 0.57, 35.65], [-6.67, 2.57, 35.3], [-1.83, 2.54, 34.69], [-11.11, 2.59, 34.11], [-8.29, 0.56, 33.9], [-5.31, 2.55, 32.91], [-2.5, 0.52, 32.71], [-11.74, 0.54, 32.14], [-6.95, 0.62, 31.49], [-9.04, 2.55, 30.98], [-2.57, 2.6, 30.63], [-5.03, 2.19, 29.03], [-10.13, 2.1, 28.92], [-0.43, 3.83, 29.24], [-6.73, 1.41, 27.43], [-4.17, 0.4, 27.06], [-1.56, 1.87, 27.46]], "largest_force_eV_per_A": 0.046}, "notes_on_the_results": {"warnings": ["The joined cell has rearranged, moving an atom of Bi in BiSe₂ by 1.2 Å, and another search could end elsewhere.", "Alone, the slab of BiSe₂ has rearranged, moving an atom of Bi by 2.1 Å. Its bare levels are that slab's, and the work is measured against it.", "The comparison with measurements had no search of the whole zone, and took every spin–orbit shift from r²SCAN, so it doesn't test how the edges of BiSe₂ are found here."]}, "run_times": ["structure search with the learned potential PET-MAD and D3 (123 atoms): 291 s on 16 vCPUs (AMD EPYC).", "r²SCAN+rVV10 potentials and edges of a bulk crystal in our DFT code, 2 runs (5 to 12 atoms): 7 to 14 s each on 16 vCPUs (AMD EPYC, Intel Xeon).", "HSE06 band edges of a bulk crystal in our DFT code, 2 runs (5 to 12 atoms): 14 to 15 s each on 16 vCPUs (AMD EPYC, Intel Xeon).", "r²SCAN+rVV10 relaxation of a slab in our DFT code, 5 runs (48 to 123 atoms): 44 to 755 s each on 16 vCPUs (AMD EPYC).", "r²SCAN+rVV10 single point of a slab in our DFT code, 5 runs (48 to 123 atoms): 30 to 246 s each on 16 vCPUs (AMD EPYC, Intel Xeon).", "HSE06 band edges of BaTiO₃, at listed points and over the zone, in our DFT code (5 atoms): 11 s on 16 vCPUs (AMD EPYC).", "HSE06 band edges of BiSe₂, at listed points and over the zone, in our DFT code (12 atoms): 23 s on 16 vCPUs (AMD EPYC).", "HSE06 band edges of BiSe₂ over the zone, without and with spin–orbit coupling, each started from r²SCAN, in our DFT code (12 atoms): 514 s on 16 vCPUs (Intel Xeon)."]}